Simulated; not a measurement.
{"formula": "Ra2NpS4", "space_group": "Pbam", "property": "Bader charges", "method": {"name": "r²SCAN+rVV10, with Bader's analysis of the density", "program": "our DFT code", "known_error": "In our tests on over 100 crystals, our DFT code's and VASP's mean charges of an element differed by 0.01 e in the median, and by about 0.3 e at most, in perchlorates, where our DFT code's match a calculation with all the electrons."}, "notes": ["A Bader charge is not an oxidation state: in a salt it's usually smaller, and in an alloy it also counts how the atoms share the space.", "Our own script averages the atoms' charges, and gives any maximum of the density on a bond between two like atoms of a non-metal or metalloid to those atoms.", "The values leave out spin–orbit coupling.", "The remaining notes are on the crystal's structure and ground state.", "Nearly all the compounds of Ra from which the hull is built are copies of like elements' compounds, so a missing competing phase is likelier than usual.", "A partly filled 5f shell has several states in r²SCAN, and a calculation can end in one that is up to 0.1 eV per atom above the lowest, with another gap and another ranking of the magnetic orders.", "The ground state's moments on neptunium are the spins alone, without the orbital moments that spin–orbit coupling brings. The real moments on neptunium, and their order, may be quite different, or they may vanish.", "r²SCAN puts the filled 5f levels of neptunium too high and the empty ones too low, so the real gap may be much wider than r²SCAN's.", "r²SCAN+rVV10 can choose the wrong magnetic order, or give one to a crystal that really has none."], "caution": "The crystal's structure or ground state is in some doubt; see the notes after the results.", "structure": {"cell": {"a": 7.937, "b": 12.588, "c": 4.334}, "sites": [["Ra", "4g", 0.0745, 0.3216, 0], ["Np", "2b", 0, 0, 0.5], ["S", "4g", 0.2089, 0.0503, 0], ["S", "4h", 0.135, 0.8084, 0.5]], "relaxed_in": "r²SCAN+rVV10", "starting_structure": "a guess, made by putting other elements into a known structure and scaling its cell"}, "values": {"mean_charges_e": {"Ra": 1.51, "Np": 2.08, "S": -1.27}, "mean_basin_volumes_Å3": {"Ra": 31.3, "Np": 20.0, "S": 33.0}}, "ground_state": {"method": "r²SCAN+rVV10", "program": "our DFT code", "energy_above_hull_meV_per_atom": 48, "magnetic_order": "ferromagnetic", "kind_of_order_is_decided_in_this_method": false}, "notes_on_the_results": {"notes": ["The remaining notes are on the crystal's structure and ground state.", "The magnetic order is undecided, since the lowest states are too close to rank with confidence.", "The gap depends on the order: in r²SCAN+rVV10 and on the same k-points, another state, with opposed spins and no net moment, has a gap that is 0.10 eV wider."]}, "run_times": {"this_property": ["Our DFT code, r²SCAN+rVV10 single point with Bader charges (14 atoms, 96 k-points, spin-polarised): 1.9 min on 16 vCPUs (Intel Xeon)."]}}